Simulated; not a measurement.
{"subject": "Diffusion of the Ti vacancy along the coincidence interface of C54 TiSi2(001) with Si-terminated 3C-SiC(111)", "series": ["Vacancies, alone or with a guest, diffusing along the coincidence interface of C54 TiSi2(001) with Si-terminated 3C-SiC(111), in which the moving element changes", "Diffusion of the Ti vacancy along interfaces of TiSi2 (C54), in which the liner or cap changes"], "method": "Plane-wave PAW r²SCAN, at a cutoff of 390 eV, with no spin–orbit coupling, zero-point energy, tunnelling or entropy. The periodic cell has 357 sites and one defect, 14.3 Å from its images. Its size is fixed, as are the atoms at its second interface, 14.9 Å away through the TiSi2 and 10.3 Å on the other side. The perfect crystal's cell has 96 sites, and meshes that are about as dense. A learned potential proposed the defect's forms and the hops between them, some of several atoms at once, from 4.5 Å into the TiSi2, where heights are negative, to 1.0 Å beyond the interface. Any Si site of the SiC in that zone counted as the wire's do. An optimiser of ours then relaxed on r²SCAN's forces the forms that might be lowest, and the forms and saddles of the lowest routes, aiming at 0.03 eV/Å, on 2 k-points and with a Gaussian smearing of 0.25 eV. Those runs had no spin. For some lesser hop it found only a path that stays under the route's top, and no saddle. Hops in which atoms pass from site to site in a ring round the cell, or that take an antisite about half its width from the rest of the defect, were left out. Each relaxed hop was traced from end to end, in steps that move no atom by more than about 1 Å, so a short one may have no points but its ends and its top. No frequencies were calculated. Each energy is a single point on 16 k-points, with a search for lower electronic states, extrapolated from a smearing of 0.15 eV. There the program solves a few k-points and interpolates to the rest, and the search's trials take a coarser mesh. The other methods are such single points on r²SCAN's deciding structures, on 16 k-points, scaled to their own volume of TiSi2: PBEsol (390 eV, lengths × 0.996) and RPBE (390 eV, lengths × 1.0114). Lengths, charges and moments are r²SCAN's. A route is a chain of hops that carries the defect on without end, at least partly along the named direction, and its migration barrier is its highest point over that defect's lowest form. Either element could hop into the vacancy, making antisites near it (up to three in the search's starts), so the defect is any such group that lacks one Ti atom, and it travels whole. Routes that need a second vacancy are left out. The clean interface has the crystal's composition, and a strongly bound defect may mean that a real one doesn't. Each migration barrier counts from the lowest state in its own cell, so where the interface binds the mover it can have a higher one than the crystal and still carry more.", "known_errors": "In random cases without a gap, a second search, twice as hard and on another potential, changed the easiest direction's value by 0.03 eV on average (2% of the mean value), and by over 0.1 eV in 4 of 32, and the other direction's by 0.02 eV on average (1% of the mean value), and by over 0.1 eV in 3 of 32. In tests, mostly of metals' grain boundaries, a new search in a cell of about twice the area changed the easiest direction's value by 0.15 eV on average (8% of the mean value), and by over 0.1 eV in 7 of 12, and the other direction's by 0.13 eV on average (6% of the mean value), and by over 0.1 eV in 3 of 11. One ordered boundary or interface at 0 K isn't a real one, which is more disordered and has many routes. ", "lab_check": "This sort missed its lab check, of activation energies along wires' interfaces. Differences between liners or caps were off by 0.39 eV, or 128% of their measured size. Real liners and caps are often amorphous, and ours are crystals.", "clean_interface": {"method": "r²SCAN", "surface_cells_of_wire_and_partner": [3, 7], "angle_between_their_shortest_lattice_vectors_deg": 10.7, "wire_strain_percent": 0, "partner_principal_strains_percent": [1.6, 1.0], "wire_thickness_A": 14.9, "partner_thickness_A": 10.3, "wire_atoms_in_a_full_layer": 9, "wire_atoms_added_at_the_interface": 0, "wires_outer_layers": [{"atoms": 9, "spacing_from_the_partners_first_layer_A": 2.26}], "pairs_across_the_interface": {"Si-C": {"shortest_A": 3.11}, "Si-Si": {"shortest_A": 2.36, "within_2.66_A": {"pairs_per_nm2": 10.2, "mean_A": 2.51}}, "Ti-C": {"shortest_A": 2.49, "within_2.83_A": {"pairs_per_nm2": 3.4, "mean_A": 2.57}}, "Ti-Si": {"shortest_A": 2.61, "within_3.25_A": {"pairs_per_nm2": 15.3, "mean_A": 2.81}}}, "work_of_separation_J_m2": 2.83, "parted_face": "The faces keep the interface's own arrangement or number of atoms, so they aren't both perfect.", "work_of_adhesion_against_a_perfect_face_J_m2": 2.8, "work_of_parting_one_layer_within_the_wire_J_m2": 2.85, "found_by": "learned potentials' searches over translations and the number of the wire's formula units, with the lowest forms relaxed in r²SCAN. The orientation and termination were chosen, and the interface was kept sharp.", "antisites": "The clean interface already has Ti on a site of the crystal's Si (0.8 Å from the plane) and Si on a site of the crystal's Ti (1.4 Å from the plane). Sites here are named by their atoms in the clean cell. So a guest or vacancy in such an atom's place is really on the other sublattice, and its binding includes that antisite's removal, while the other element in its place restores the crystal's order."}, "doubts": ["This cell has three times the area of our usual one for this interface, in which a defect can join its own image, so other movers' values in that one aren't strictly comparable."], "in_the_perfect_crystal": [{"defect": "the Ti vacancy", "searched": {"PET-MAD": {"starts": 228, "forms": 192, "paths": 189}, "r²SCAN": {"forms": 6, "paths": 1, "further_tops_looked_at": 2}}, "forms": [{"form": "A", "emptiest_Ti_site_before_it_was_emptied": {"neighbours_A": {"Si": [2.55, 2.55, 2.55, 2.55, 2.74, 2.74, 2.74, 2.74, 2.78, 2.78], "Ti": [3.19, 3.19, 3.19, 3.19]}, "next_atom_beyond_those_A": 4.18, "Voronoi_volume_A3": 14.0}, "nearest_atom_to_that_site_now_A": 2.42, "over_the_lowest_form_eV": {"r²SCAN": 0.0}}, {"form": "B", "antisites": ["Si on Ti, 2.5 Å from the empty site"], "element_of_the_empty_site": "Si", "emptiest_Si_site_before_it_was_emptied": {"neighbours_A": {"Si": [2.52, 2.52, 2.67, 2.79, 2.79, 3.19, 3.19, 3.19, 3.19], "Ti": [2.55, 2.55, 2.74, 2.74, 2.78]}, "next_atom_beyond_those_A": 4.18, "Voronoi_volume_A3": 13.9}, "nearest_atom_to_that_site_now_A": 2.52, "over_the_lowest_form_eV": {"r²SCAN": 1.98}}, {"form": "C", "antisites": ["Si on Ti, 2.7 Å from the empty site"], "element_of_the_empty_site": "Si", "emptiest_Si_site_before_it_was_emptied": {"neighbours_A": {"Si": [2.52, 2.52, 2.67, 2.79, 2.79, 3.19, 3.19, 3.19, 3.19], "Ti": [2.55, 2.55, 2.74, 2.74, 2.78]}, "next_atom_beyond_those_A": 4.18, "Voronoi_volume_A3": 13.9}, "nearest_atom_to_that_site_now_A": 2.48, "over_the_lowest_form_eV": {"r²SCAN": 2.3}}, {"form": "D", "antisites": ["Si on Ti, 2.8 Å from the empty site"], "element_of_the_empty_site": "Si", "emptiest_Si_site_before_it_was_emptied": {"neighbours_A": {"Si": [2.52, 2.52, 2.67, 2.79, 2.79, 3.19, 3.19, 3.19, 3.19], "Ti": [2.55, 2.55, 2.74, 2.74, 2.78]}, "next_atom_beyond_those_A": 4.18, "Voronoi_volume_A3": 13.9}, "nearest_atom_to_that_site_now_A": 2.48, "over_the_lowest_form_eV": {"r²SCAN": 2.45}}, {"form": "E", "antisites": ["Si on Ti, 2.5 Å from the empty site"], "atoms_between_sites": ["Si"], "element_of_the_empty_site": "Si", "emptiest_Si_site_before_it_was_emptied": {"neighbours_A": {"Si": [2.52, 2.52, 2.67, 2.79, 2.79, 3.19, 3.19, 3.19, 3.19], "Ti": [2.55, 2.55, 2.74, 2.74, 2.78]}, "next_atom_beyond_those_A": 4.18, "Voronoi_volume_A3": 13.9}, "nearest_atom_to_that_site_now_A": 1.44, "host_atoms_well_off_their_sites": 1, "over_the_lowest_form_eV": {"r²SCAN": 2.48}}, {"form": "F", "antisites": ["Si on Ti, 4.2 Å from the empty site"], "element_of_the_empty_site": "Si", "emptiest_Si_site_before_it_was_emptied": {"neighbours_A": {"Si": [2.52, 2.52, 2.67, 2.79, 2.79, 3.19, 3.19, 3.19, 3.19], "Ti": [2.55, 2.55, 2.74, 2.74, 2.78]}, "next_atom_beyond_those_A": 4.18, "Voronoi_volume_A3": 13.9}, "nearest_atom_to_that_site_now_A": 2.41, "over_the_lowest_form_eV": {"r²SCAN": 2.76}}], "main_hops": [{"hop": 1, "between_forms": ["A", "A"], "atoms_that_move_A": [["Ti", 3.28]], "Ti_at_the_top": {"neighbours_A": {"Si": [2.4, 2.4, 2.46, 2.46]}, "next_atom_beyond_those_A": 3.06, "Voronoi_volume_A3": 18.0, "Bader_charge_e": 1.21}, "top_over_its_two_ends_eV": {"r²SCAN": [3.84, 3.84]}, "top_over_the_lowest_form_eV": {"r²SCAN": 3.84}}], "lowest_route_in_any_direction": {"hops_in_a_repeat": 2, "repeat_A": 5.92, "highest_hop": 1, "migration_barrier_eV": {"r²SCAN": 3.84, "PBEsol": 3.84, "RPBE": 3.57}}}], "at_the_interface": [{"defect": "the Ti vacancy", "searched": {"PET-MAD": {"starts": 790, "forms": 293, "paths": 749}, "r²SCAN": {"forms": 25, "paths": 22, "further_tops_looked_at": 36}}, "forms": [{"form": "A", "emptiest_Ti_site_before_it_was_emptied": {"height_A": -1.2, "neighbours_A": {"Si": [2.51, 2.55, 2.55, 2.59, 2.62, 2.69, 2.72, 2.74, 2.95, 3.15], "Ti": [3.14, 3.15, 3.16]}, "next_atom_beyond_those_A": 3.44, "Voronoi_volume_A3": 14.4}, "nearest_atom_to_that_site_now_A": 2.29, "over_the_lowest_form_eV": {"r²SCAN": 0.0}}, {"form": "B", "emptiest_Ti_site_before_it_was_emptied": {"height_A": -0.83, "neighbours_A": {"C": [2.49], "Si": [2.58, 2.6, 2.61, 2.65, 2.68, 2.73, 2.75, 2.86, 2.88], "Ti": [2.85, 3.15, 3.24]}, "next_atom_beyond_those_A": 3.85, "Voronoi_volume_A3": 14.5}, "nearest_atom_to_that_site_now_A": 2.15, "over_the_lowest_form_eV": {"r²SCAN": 0.05}}, {"form": "C", "emptiest_Ti_site_before_it_was_emptied": {"height_A": -0.97, "neighbours_A": {"Si": [2.55, 2.59, 2.63, 2.66, 2.68, 2.69, 2.69, 2.71, 2.74, 2.96], "C": [2.65]}, "next_atom_beyond_those_A": 3.24, "Voronoi_volume_A3": 14.4}, "nearest_atom_to_that_site_now_A": 2.26, "over_the_lowest_form_eV": {"r²SCAN": 0.25}}, {"form": "D", "atoms_between_sites": ["Si", "Si"], "element_of_the_empty_site": "Si", "emptiest_Si_site_before_it_was_emptied": {"height_A": -1.22, "neighbours_A": {"Si": [2.39, 2.55, 2.6, 2.91, 2.97, 3.05, 3.12], "Ti": [2.5, 2.6, 2.66, 2.72], "C": [3.11]}, "next_atom_beyond_those_A": 3.46, "Voronoi_volume_A3": 14.5}, "nearest_atom_to_that_site_now_A": 1.41, "host_atoms_well_off_their_sites": 1, "over_the_lowest_form_eV": {"r²SCAN": 0.43}}, {"form": "E", "antisites": ["Ti on Si, 4.7 Å from the empty site"], "atoms_between_sites": ["Si"], "element_of_the_empty_site": "Ti", "emptiest_Ti_site_before_it_was_emptied": {"height_A": -1.2, "neighbours_A": {"Si": [2.51, 2.55, 2.55, 2.59, 2.62, 2.69, 2.72, 2.74, 2.95, 3.15], "Ti": [3.14, 3.15, 3.16]}, "next_atom_beyond_those_A": 3.44, "Voronoi_volume_A3": 14.4}, "nearest_atom_to_that_site_now_A": 2.15, "over_the_lowest_form_eV": {"r²SCAN": 0.47}}, {"form": "F", "atoms_between_sites": ["Si"], "element_of_the_empty_site": "Si", "emptiest_Si_site_before_it_was_emptied": {"height_A": -1.18, "neighbours_A": {"Ti": [2.53, 2.62, 2.68], "Si": [2.54, 2.56, 2.58, 2.58, 2.91, 3.11, 3.12]}, "next_atom_beyond_those_A": 3.2, "Voronoi_volume_A3": 14.8}, "nearest_atom_to_that_site_now_A": 2.45, "over_the_lowest_form_eV": {"r²SCAN": 0.68}}, {"form": "G", "emptiest_Ti_site_before_it_was_emptied": {"height_A": -0.83, "neighbours_A": {"C": [2.49], "Si": [2.58, 2.6, 2.61, 2.65, 2.68, 2.73, 2.75, 2.86, 2.88], "Ti": [2.85, 3.15, 3.24]}, "next_atom_beyond_those_A": 3.85, "Voronoi_volume_A3": 14.5}, "nearest_atom_to_that_site_now_A": 2.15, "host_atoms_well_off_their_sites": 2, "over_the_lowest_form_eV": {"r²SCAN": 1.01}}, {"form": "H", "atoms_between_sites": ["Si"], "element_of_the_empty_site": "Si", "emptiest_Si_site_before_it_was_emptied": {"height_A": -1.08, "neighbours_A": {"Si": [2.44, 2.58, 2.59, 2.96], "Ti": [2.52, 2.58, 2.59, 2.69]}, "next_atom_beyond_those_A": 3.12, "Voronoi_volume_A3": 14.7}, "nearest_atom_to_that_site_now_A": 2.32, "host_atoms_well_off_their_sites": 1, "over_the_lowest_form_eV": {"r²SCAN": 1.03}}, {"form": "I", "atoms_between_sites": ["Si", "Si"], "element_of_the_empty_site": "Si", "emptiest_Si_site_before_it_was_emptied": {"height_A": -1.22, "neighbours_A": {"Si": [2.39, 2.55, 2.6, 2.91, 2.97, 3.05, 3.12], "Ti": [2.5, 2.6, 2.66, 2.72], "C": [3.11]}, "next_atom_beyond_those_A": 3.46, "Voronoi_volume_A3": 14.5}, "nearest_atom_to_that_site_now_A": 1.7, "host_atoms_well_off_their_sites": 2, "over_the_lowest_form_eV": {"r²SCAN": 1.06}}, {"form": "J", "antisites": ["Si on Ti, 4.5 Å from the empty site"], "atoms_between_sites": ["Si"], "element_of_the_empty_site": "Si", "emptiest_Si_site_before_it_was_emptied": {"height_A": -1.41, "neighbours_A": {"Si": [2.42, 2.46, 2.56, 2.62, 2.86, 2.99], "Ti": [2.65, 2.68]}, "next_atom_beyond_those_A": 3.12, "Voronoi_volume_A3": 15.4}, "nearest_atom_to_that_site_now_A": 1.89, "host_atoms_well_off_their_sites": 1, "over_the_lowest_form_eV": {"r²SCAN": 1.07}}, {"form": "K", "emptiest_Ti_site_before_it_was_emptied": {"height_A": -1.2, "neighbours_A": {"Si": [2.51, 2.55, 2.55, 2.59, 2.62, 2.69, 2.72, 2.74, 2.95, 3.15], "Ti": [3.14, 3.15, 3.16]}, "next_atom_beyond_those_A": 3.44, "Voronoi_volume_A3": 14.4}, "nearest_atom_to_that_site_now_A": 2.25, "over_the_lowest_form_eV": {"r²SCAN": 1.2}}, {"form": "L", "atoms_between_sites": ["Si"], "element_of_the_empty_site": "Si", "emptiest_Si_site_before_it_was_emptied": {"height_A": -1.18, "neighbours_A": {"Ti": [2.53, 2.62, 2.68], "Si": [2.54, 2.56, 2.58, 2.58, 2.91, 3.11, 3.12]}, "next_atom_beyond_those_A": 3.2, "Voronoi_volume_A3": 14.8}, "nearest_atom_to_that_site_now_A": 2.45, "over_the_lowest_form_eV": {"r²SCAN": 1.22}}, {"form": "M", "atoms_between_sites": ["Si", "Si", "Si", "Ti"], "element_of_the_empty_site": "Si", "emptiest_Si_site_before_it_was_emptied": {"height_A": -1.22, "neighbours_A": {"Si": [2.39, 2.55, 2.6, 2.91, 2.97, 3.05, 3.12], "Ti": [2.5, 2.6, 2.66, 2.72], "C": [3.11]}, "next_atom_beyond_those_A": 3.46, "Voronoi_volume_A3": 14.5}, "nearest_atom_to_that_site_now_A": 1.81, "host_atoms_well_off_their_sites": 2, "over_the_lowest_form_eV": {"r²SCAN": 1.3}}, {"form": "N", "emptiest_Ti_site_before_it_was_emptied": {"height_A": -1.2, "neighbours_A": {"Si": [2.51, 2.55, 2.55, 2.59, 2.62, 2.69, 2.72, 2.74, 2.95, 3.15], "Ti": [3.14, 3.15, 3.16]}, "next_atom_beyond_those_A": 3.44, "Voronoi_volume_A3": 14.4}, "nearest_atom_to_that_site_now_A": 2.12, "host_atoms_well_off_their_sites": 4, "over_the_lowest_form_eV": {"r²SCAN": 1.76}}, {"form": "O", "antisites": ["Si on Ti, 2.6 Å from the empty site"], "atoms_between_sites": ["Si", "Si", "Si", "Ti"], "element_of_the_empty_site": "Si", "emptiest_Si_site_before_it_was_emptied": {"height_A": -1.09, "neighbours_A": {"Si": [2.36, 2.39, 2.54, 2.86, 2.96], "Ti": [2.59, 2.59, 2.69]}, "next_atom_beyond_those_A": 3.1, "Voronoi_volume_A3": 14.8}, "nearest_atom_to_that_site_now_A": 1.37, "host_atoms_well_off_their_sites": 3, "over_the_lowest_form_eV": {"r²SCAN": 1.82}}, {"form": "P", "emptiest_Ti_site_before_it_was_emptied": {"height_A": -1.2, "neighbours_A": {"Si": [2.51, 2.55, 2.55, 2.59, 2.62, 2.69, 2.72, 2.74, 2.95, 3.15], "Ti": [3.14, 3.15, 3.16]}, "next_atom_beyond_those_A": 3.44, "Voronoi_volume_A3": 14.4}, "nearest_atom_to_that_site_now_A": 2.13, "over_the_lowest_form_eV": {"r²SCAN": 1.83}}, {"form": "Q", "antisites": ["Si on Ti, 4.8 Å from the empty site"], "atoms_between_sites": ["Si", "Si", "Si", "Ti"], "element_of_the_empty_site": "Ti", "emptiest_Ti_site_before_it_was_emptied": {"height_A": -0.97, "neighbours_A": {"Si": [2.55, 2.59, 2.63, 2.66, 2.68, 2.69, 2.69, 2.71, 2.74, 2.96], "C": [2.65]}, "next_atom_beyond_those_A": 3.24, "Voronoi_volume_A3": 14.4}, "nearest_atom_to_that_site_now_A": 1.93, "host_atoms_well_off_their_sites": 4, "over_the_lowest_form_eV": {"r²SCAN": 2.05}}], "main_hops": [{"hop": 1, "between_forms": ["A", "B"], "atoms_that_move_A": [["Ti", 3.22]], "Ti_at_the_top": {"height_A": -1.44, "neighbours_A": {"Si": [2.3, 2.38, 2.54, 2.55, 2.73, 2.86]}, "next_atom_beyond_those_A": 2.97, "Voronoi_volume_A3": 16.7, "Bader_charge_e": 1.14}, "top_over_its_two_ends_eV": {"r²SCAN": [1.97, 1.92]}, "top_over_the_lowest_form_eV": {"r²SCAN": 1.97}}, {"hop": 2, "between_forms": ["G", "E"], "atoms_that_move_A": [["Si", 2.8], ["Ti", 1.88], ["Si", 1.19], ["Si", 0.84]], "Si_at_the_top": {"height_A": -1.2, "neighbours_A": {"Si": [2.3, 2.37, 2.49, 2.59], "Ti": [2.62, 2.63]}, "next_atom_beyond_those_A": 2.95, "Voronoi_volume_A3": 15.2, "Bader_charge_e": -0.26}, "top_over_its_two_ends_eV": {"r²SCAN": [0.96, 1.5]}, "top_over_the_lowest_form_eV": {"r²SCAN": 1.97}}, {"hop": 3, "between_forms": ["G", "M"], "atoms_that_move_A": [["Si", 2.42], ["Si", 0.99]], "Si_at_the_top": {"height_A": -1.06, "neighbours_A": {"Si": [2.41, 2.55, 2.59, 2.85], "Ti": [2.41, 2.6], "C": [2.96]}, "next_atom_beyond_those_A": 3.2, "Voronoi_volume_A3": 16.1, "Bader_charge_e": -0.4}, "top_over_its_two_ends_eV": {"r²SCAN": [0.98, 0.69]}, "top_over_the_lowest_form_eV": {"r²SCAN": 1.99}}, {"hop": 4, "between_forms": ["K", "F"], "atoms_that_move_A": [["Ti", 3.2]], "Ti_at_the_top": {"height_A": -1.53, "neighbours_A": {"Si": [2.39, 2.41, 2.63, 2.64, 2.79, 2.85], "Ti": [2.67]}, "next_atom_beyond_those_A": 3.17, "Voronoi_volume_A3": 17.5, "Bader_charge_e": 1.13}, "top_over_its_two_ends_eV": {"r²SCAN": [0.86, 1.38]}, "top_over_the_lowest_form_eV": {"r²SCAN": 2.06}}, {"hop": 5, "between_forms": ["I", "N"], "atoms_that_move_A": [["Ti", 2.34], ["Si", 0.86]], "Ti_at_the_top": {"height_A": -1.37, "neighbours_A": {"Si": [2.4, 2.59, 2.62, 2.63, 2.63, 2.89, 3.07, 3.07], "Ti": [2.71]}, "next_atom_beyond_those_A": 3.44, "Voronoi_volume_A3": 16.6}, "top_over_its_two_ends_eV": {"r²SCAN": [1.36, 0.67]}, "top_over_the_lowest_form_eV": {"r²SCAN": 2.42}}, {"hop": 6, "between_forms": ["L", "P"], "atoms_that_move_A": [["Ti", 3.41]], "Ti_at_the_top": {"height_A": -1.44, "neighbours_A": {"Si": [2.41, 2.46, 2.57, 2.59, 2.84, 2.98, 3.01], "Ti": [2.72]}, "next_atom_beyond_those_A": 3.48, "Voronoi_volume_A3": 17.9, "Bader_charge_e": 1.16}, "top_over_its_two_ends_eV": {"r²SCAN": [1.37, 0.76]}, "top_over_the_lowest_form_eV": {"r²SCAN": 2.59}}, {"hop": 7, "between_forms": ["Q", "J"], "atoms_that_move_A": [["Ti", 2.26], ["Si", 1.78], ["Si", 1.15]], "Ti_at_the_top": {"height_A": -1.3, "neighbours_A": {"Si": [2.38, 2.63, 2.64, 2.73, 2.79, 3.03, 3.09, 3.1], "Ti": [2.98]}, "next_atom_beyond_those_A": 3.21, "Voronoi_volume_A3": 17.6, "Bader_charge_e": 1.23}, "top_over_its_two_ends_eV": {"r²SCAN": [0.69, 1.66]}, "top_over_the_lowest_form_eV": {"r²SCAN": 2.73}}, {"hop": 8, "between_forms": ["N", "O"], "atoms_that_move_A": [["Si", 1.99], ["Si", 1.8]], "Si_at_the_top": {"height_A": -0.72, "neighbours_A": {"Si": [2.3, 2.38, 2.43, 2.56, 2.66], "Ti": [2.49, 2.58]}, "next_atom_beyond_those_A": 3.05, "Voronoi_volume_A3": 14.4, "Bader_charge_e": -0.47}, "top_over_its_two_ends_eV": {"r²SCAN": [1.01, 0.95]}, "top_over_the_lowest_form_eV": {"r²SCAN": 2.77}}], "lowest_route_along_[110]": {"hops_in_a_repeat": 13, "repeat_A": {"[110]": 7.12, "the normal to [110]": 4.13}, "highest_hop": 8, "migration_barrier_eV": {"r²SCAN": 2.77, "PBEsol": 3.26, "RPBE": 2.65}}, "lowest_route_along_the_normal_to_[110]": {"hops_in_a_repeat": 11, "repeat_A": {"[110]": 0.04, "the normal to [110]": 8.26}, "highest_hop": 4, "migration_barrier_eV": {"r²SCAN": 2.06, "PBEsol": 2.36, "RPBE": 1.99}}}], "result": {"in the perfect crystal": {"migration_barrier_eV": {"r²SCAN": 3.84, "PBEsol": 3.84, "RPBE": 3.57}}, "along [110]": {"migration_barrier_eV": {"r²SCAN": 2.77, "PBEsol": 3.26, "RPBE": 2.65}}, "along the normal to [110]": {"migration_barrier_eV": {"r²SCAN": 2.06, "PBEsol": 2.36, "RPBE": 1.99}}, "segregation_energy_eV_negative_if_bound": {"r²SCAN": -2.17, "PBEsol": -1.97, "RPBE": -1.89}, "easiest_top_over_the_lowest_state_in_the_perfect_crystal_eV": {"r²SCAN": -0.11, "PBEsol": 0.38, "RPBE": 0.09}, "easiest_direction_less_the_perfect_crystal_eV": {"r²SCAN": -1.78, "PBEsol": -1.49, "RPBE": -1.59}, "agreement": "The methods agree on the sign. In r²SCAN, PBEsol and RPBE the migration barrier is lower along the interface. They span 0.29 eV, or 16% of the largest.", "with_the_segregation_energy_counted": {"about": "That difference plus the segregation energy is the change in the activation energy of the flux that this defect carries, while it's dilute and in equilibrium with the perfect crystal. A strongly bound one soon fills its sites, and then gains less. Another defect may carry more.", "easiest_direction_less_the_perfect_crystal_eV": {"r²SCAN": -3.95, "PBEsol": -3.46, "RPBE": -3.48}, "agreement": "The methods agree on the sign. In r²SCAN, PBEsol and RPBE that flux has a lower activation energy along the interface. They span 0.49 eV, or 12% of the largest."}, "log10_rates": {"about": "The common logarithm of (kT/h) exp(−E/kT), per second, with that migration barrier as E. The prefactor is assumed, and entropies and correlation are left out, so it may be off by a few powers of ten. It's for a defect that is already there.", "at_100_C": {"easiest direction": {"r²SCAN": -14.9, "PBEsol": -19.0, "RPBE": -14.0, "spread": 5.0}, "perfect crystal": {"r²SCAN": -39.0, "PBEsol": -39.0, "RPBE": -35.3, "spread": 3.7}}, "at_400_C": {"easiest direction": {"r²SCAN": -2.3, "PBEsol": -4.5, "RPBE": -1.8, "spread": 2.7}, "perfect crystal": {"r²SCAN": -15.6, "PBEsol": -15.6, "RPBE": -13.6, "spread": 2.0}}}}, "structures": {"of": "the Ti vacancy, at the interface, relaxed in r²SCAN", "cell_A": [[-14.273, 0.0, 0.0], [-7.073, -12.3972, 0.0], [-0.29, -1.2874, 25.1803]], "interface_at_z_A": 12.59, "symbols": "Si Si Si Si Si Si Si Si Si Si Si Si Si C C C C C C C Si Si Si Si Si Si Si Si Si Si Si Si Si C C C C C C C Si Si Si Si Si Si Si Si Si Si Si Si Si C C C C C C C Ti Ti Ti Ti Ti Ti Ti Ti Ti Si Si Si Si Si Si Si Si Si Si Si Si Si Si Si Si Si Si Si Si Si Si Si Si Si Si Si Si Si Si Si Si Si Si Si Si Si Si Si Si Si C C C C C C C Si Si Si Si Si Si Si C C C C C C C Si Si Si Si Si Si Si C C C C C C C Si Si Si Si Si Si Si Si Si Si Si Si Si Si Si Si Si Si Si Si Si Si Si Si Si Si Si Si Si Si Si Si Si Si Si Si Si Si Si Si Si Si Si C C C C C C C Si Si Si Si Si Si Si C C C C C C C Si Si Si Si Si Si Si C C C C C C C Si Si Si Si Si Si Si Si Si Si Si Si Si Si Si Si Si Si Si Si Si Si Si Si Si Si Si Si Si Si Si Si Si Si Si Si Si Si Si Si Si Si Si C C C C C C C Si Si Si Si Si Si Si C C C C C C C Si Si Si Si Si Si Si C C C C C C C Si Si Ti Ti Ti Ti Ti Ti Ti Ti Ti Ti Ti Ti Ti Ti Ti Ti Ti Ti Ti Ti Ti Ti Ti Ti Ti Ti Ti Ti Ti Ti Ti Ti Ti Ti Ti Ti Ti Ti Ti Ti Ti Ti Ti Ti Ti Ti Ti Ti Ti Ti Ti Ti Ti", "lowest_form_A": [[-13.3, -6.24, 23.76], [-11.46, -4.65, 23.83], [-8.52, -5.58, 23.83], [-13.18, -8.67, 23.82], [-17.4, -5.46, 23.84], [-15.61, -3.85, 23.72], [-14.26, -8.3, 21.26], [-18.36, -4.75, 21.3], [-12.22, -5.95, 21.26], [-15.29, -5.35, 21.24], [-16.35, -2.41, 21.26], [-10.21, -3.6, 21.3], [-13.28, -2.98, 21.22], [-13.95, -6.49, 21.86], [-10.88, -7.12, 21.79], [-11.9, -4.14, 21.94], [-14.96, -3.62, 21.86], [-8.8, -4.77, 21.93], [-16.99, -5.98, 21.94], [-20.08, -5.34, 21.94], [-6.18, -2.11, 23.76], [-4.34, -0.52, 23.83], [-1.41, -1.44, 23.83], [-6.07, -4.54, 23.82], [-10.29, -1.33, 23.84], [-8.49, 0.29, 23.72], [-7.14, -4.17, 21.26], [-11.25, -0.62, 21.3], [-5.1, -1.82, 21.26], [-8.18, -1.22, 21.24], [-9.24, 1.72, 21.26], [-3.09, 0.54, 21.3], [-6.16, 1.15, 21.22], [-6.84, -2.36, 21.86], [-3.76, -2.99, 21.79], [-4.78, -0.01, 21.94], [-7.85, 0.52, 21.86], [-1.69, -0.64, 21.93], [-9.88, -1.85, 21.94], [-12.97, -1.21, 21.94], [0.93, 2.02, 23.76], [2.78, 3.62, 23.83], [5.71, 2.69, 23.83], [1.05, -0.41, 23.82], [-3.17, 2.8, 23.84], [-1.38, 4.42, 23.72], [-0.02, -0.04, 21.26], [-4.13, 3.52, 21.3], [2.01, 2.32, 21.26], [-1.06, 2.91, 21.24], [-2.12, 5.86, 21.26], [4.02, 4.67, 21.3], [0.96, 5.28, 21.22], [0.28, 1.77, 21.86], [3.36, 1.15, 21.79], [2.33, 4.12, 21.94], [-0.73, 4.65, 21.86], [5.43, 3.49, 21.93], [-2.76, 2.28, 21.94], [-5.85, 2.92, 21.94], [-13.32, -2.92, 23.76], [-15.58, -7.21, 23.67], [-10.88, -7.13, 23.97], [-6.21, 1.21, 23.76], [-8.46, -3.07, 23.67], [-3.76, -2.99, 23.97], [0.91, 5.34, 23.76], [-1.34, 1.06, 23.67], [3.35, 1.14, 23.97], [-11.84, -5.2, 0.9], [-11.76, -2.31, 0.76], [-14.23, -1.04, 0.8], [-14.11, -6.51, 0.78], [-16.56, -5.26, 0.75], [-16.51, -2.35, 0.9], [-11.76, -6.54, 2.93], [-9.43, -5.13, 2.93], [-14.14, -2.4, 2.88], [-18.97, -5.16, 2.92], [-16.48, -6.52, 2.93], [-14.21, -5.16, 2.87], [-17.77, -3.11, 5.07], [-10.59, -4.46, 5.06], [-13.04, -3.1, 5.07], [-20.08, -4.47, 5.05], [-15.38, -7.24, 5.05], [-15.31, -4.43, 5.05], [-17.71, -4.44, 7.22], [-15.46, -3.12, 7.2], [-12.98, -4.45, 7.17], [-10.65, -3.1, 7.15], [-8.18, -4.45, 7.16], [-12.99, -7.27, 7.16], [-16.55, -5.1, 9.42], [-16.56, -2.45, 9.42], [-11.87, -5.17, 9.38], [-11.75, -2.46, 9.33], [-14.4, -1.06, 9.41], [-14.06, -6.43, 9.17], [-18.49, -5.16, 11.46], [-16.69, -6.7, 11.39], [-11.19, -6.29, 11.41], [-14.08, -2.55, 11.57], [-18.36, -4.78, 13.76], [-15.23, -5.35, 13.72], [-16.32, -2.46, 13.67], [-12.19, -5.97, 13.67], [-13.31, -2.95, 13.79], [-14.19, -8.32, 13.7], [-10.16, -3.53, 13.69], [-18.02, -3.0, 14.35], [-14.97, -3.6, 14.4], [-8.83, -4.8, 14.24], [-11.89, -4.16, 14.26], [-20.05, -5.34, 14.39], [-13.89, -6.55, 14.33], [-16.94, -5.93, 14.35], [-16.97, -5.94, 16.24], [-13.91, -6.55, 16.23], [-14.97, -3.59, 16.26], [-18.02, -2.99, 16.23], [-11.89, -4.17, 16.21], [-20.05, -5.35, 16.26], [-8.83, -4.78, 16.19], [-16.67, -4.18, 16.87], [-13.59, -4.76, 16.84], [-14.64, -1.81, 16.86], [-10.53, -5.34, 16.84], [-18.68, -6.54, 16.85], [-12.56, -7.72, 16.89], [-15.62, -7.14, 16.83], [-15.62, -7.14, 18.74], [-12.56, -7.71, 18.77], [-13.6, -4.77, 18.74], [-16.67, -4.17, 18.76], [-10.53, -5.35, 18.75], [-18.67, -6.54, 18.75], [-14.64, -1.8, 18.75], [-15.31, -5.36, 19.35], [-12.24, -5.93, 19.36], [-13.27, -2.99, 19.36], [-16.32, -2.4, 19.36], [-10.2, -3.59, 19.39], [-18.36, -4.78, 19.38], [-14.26, -8.3, 19.37], [-14.44, -5.23, 11.42], [-13.76, -7.72, 11.2], [-4.73, -1.07, 0.9], [-4.64, 1.83, 0.76], [-7.11, 3.1, 0.8], [-7.0, -2.38, 0.78], [-9.44, -1.13, 0.74], [-9.39, 1.79, 0.9], [-4.64, -2.41, 2.93], [-2.31, -1.0, 2.93], [-7.03, 1.74, 2.88], [-11.86, -1.03, 2.92], [-9.37, -2.39, 2.92], [-7.09, -1.03, 2.87], [-10.66, 1.03, 5.05], [-3.47, -0.33, 5.05], [-5.92, 1.04, 5.06], [-12.96, -0.34, 5.06], [-8.26, -3.12, 5.03], [-8.2, -0.29, 5.03], [-10.62, -0.3, 7.19], [-8.33, 1.03, 7.18], [-5.86, -0.32, 7.15], [-3.54, 1.04, 7.14], [-1.08, -0.31, 7.15], [-5.87, -3.13, 7.15], [-9.45, -1.1, 9.25], [-9.43, 1.79, 9.4], [-4.76, -1.04, 9.35], [-4.65, 1.66, 9.33], [-7.24, 3.05, 9.45], [-6.98, -2.28, 9.14], [-11.61, -1.15, 11.5], [-9.62, -2.51, 11.37], [-3.85, -2.17, 11.33], [-7.0, 1.52, 11.52], [-11.24, -0.64, 13.78], [-8.15, -1.18, 13.7], [-9.22, 1.6, 13.73], [-5.07, -1.82, 13.62], [-6.19, 1.18, 13.78], [-7.09, -4.18, 13.68], [-3.02, 0.62, 13.7], [-10.92, 1.12, 14.42], [-7.82, 0.53, 14.45], [-1.7, -0.64, 14.26], [-4.76, -0.02, 14.25], [-12.94, -1.21, 14.42], [-6.79, -2.4, 14.29], [-9.85, -1.8, 14.38], [-9.86, -1.81, 16.26], [-6.79, -2.41, 16.21], [-7.84, 0.54, 16.29], [-10.91, 1.13, 16.28], [-4.77, -0.04, 16.2], [-12.94, -1.22, 16.28], [-1.71, -0.64, 16.19], [-9.55, -0.04, 16.89], [-6.46, -0.64, 16.84], [-7.52, 2.32, 16.87], [-3.41, -1.21, 16.82], [-11.56, -2.41, 16.86], [-5.44, -3.58, 16.87], [-8.5, -3.01, 16.83], [-8.5, -3.0, 18.74], [-5.44, -3.58, 18.76], [-6.48, -0.64, 18.74], [-9.55, -0.04, 18.77], [-3.42, -1.22, 18.74], [-11.56, -2.41, 18.76], [-7.53, 2.33, 18.75], [-8.19, -1.23, 19.35], [-5.12, -1.8, 19.36], [-6.15, 1.14, 19.36], [-9.21, 1.74, 19.37], [-3.08, 0.54, 19.39], [-11.25, -0.66, 19.39], [-7.14, -4.17, 19.37], [-7.06, -1.07, 11.42], [-6.75, -3.56, 11.14], [2.39, 3.07, 0.9], [2.48, 5.96, 0.76], [0.0, 7.23, 0.8], [0.12, 1.76, 0.78], [-2.33, 3.0, 0.74], [-2.28, 5.92, 0.9], [2.47, 1.72, 2.93], [4.8, 3.13, 2.93], [0.09, 5.87, 2.88], [-4.75, 3.1, 2.92], [-2.25, 1.74, 2.92], [0.02, 3.1, 2.87], [-3.54, 5.17, 5.06], [3.64, 3.82, 5.06], [1.2, 5.17, 5.07], [-5.85, 3.81, 5.06], [-1.15, 1.02, 5.03], [-1.08, 3.84, 5.04], [-3.51, 3.83, 7.2], [-1.21, 5.16, 7.19], [1.28, 3.82, 7.16], [3.58, 5.18, 7.17], [6.04, 3.82, 7.16], [1.24, 0.99, 7.16], [-2.34, 3.02, 9.25], [-2.32, 5.92, 9.4], [2.38, 3.08, 9.37], [2.48, 5.83, 9.36], [-0.11, 7.17, 9.43], [0.17, 1.82, 9.17], [-4.45, 2.95, 11.5], [-2.48, 1.6, 11.37], [3.05, 1.97, 11.41], [0.09, 5.66, 11.51], [-4.12, 3.48, 13.78], [-1.03, 2.96, 13.7], [-2.1, 5.74, 13.73], [2.05, 2.3, 13.66], [0.93, 5.32, 13.77], [0.04, -0.04, 13.71], [4.1, 4.72, 13.7], [-3.8, 5.25, 14.41], [-0.7, 4.67, 14.44], [5.42, 3.46, 14.25], [2.36, 4.11, 14.26], [-5.82, 2.91, 14.41], [0.33, 1.74, 14.31], [-2.72, 2.35, 14.38], [-2.74, 2.32, 16.26], [0.32, 1.73, 16.23], [-0.72, 4.68, 16.29], [-3.8, 5.27, 16.27], [2.34, 4.1, 16.2], [-5.82, 2.91, 16.28], [5.4, 3.48, 16.2], [-2.43, 4.09, 16.89], [0.65, 3.5, 16.85], [-0.4, 6.46, 16.86], [3.7, 2.92, 16.84], [-4.45, 1.72, 16.86], [1.67, 0.55, 16.89], [-1.38, 1.13, 16.84], [-1.39, 1.13, 18.74], [1.67, 0.55, 18.77], [0.64, 3.49, 18.74], [-2.44, 4.09, 18.77], [3.7, 2.92, 18.75], [-4.44, 1.72, 18.75], [-0.41, 6.47, 18.75], [-1.08, 2.9, 19.35], [2.0, 2.34, 19.36], [0.96, 5.27, 19.36], [-2.09, 5.87, 19.36], [4.03, 4.67, 19.39], [-4.13, 3.48, 19.39], [-0.03, -0.04, 19.37], [0.06, 3.07, 11.42], [0.52, 0.52, 11.21], [-14.17, -3.77, 0.63], [-9.49, -3.76, 0.74], [-18.84, -3.8, 0.75], [-11.8, -3.74, 2.93], [-14.15, -7.9, 2.93], [-16.55, -3.81, 2.92], [-12.98, -5.84, 5.04], [-15.37, -1.72, 5.04], [-17.73, -5.83, 5.05], [-10.6, -5.83, 7.21], [-13.04, -1.72, 7.26], [-15.39, -5.84, 7.17], [-18.98, -3.77, 9.4], [-14.18, -3.79, 9.34], [-9.42, -3.8, 9.24], [-11.9, -3.84, 11.64], [-8.86, -4.99, 11.77], [-7.06, 0.36, 0.63], [-2.38, 0.38, 0.74], [-11.73, 0.33, 0.75], [-4.69, 0.39, 2.93], [-7.03, -3.78, 2.92], [-9.44, 0.32, 2.91], [-5.87, -1.71, 5.03], [-8.25, 2.42, 5.04], [-10.61, -1.7, 5.05], [-3.47, -1.7, 7.21], [-5.92, 2.42, 7.25], [-8.26, -1.71, 7.11], [-11.82, 0.35, 9.4], [-7.06, 0.33, 9.3], [-2.36, 0.31, 9.23], [-4.75, 0.25, 11.64], [-1.67, -0.86, 11.74], [-9.37, 0.2, 11.4], [0.06, 4.49, 0.63], [4.74, 4.51, 0.74], [-4.61, 4.47, 0.75], [2.43, 4.52, 2.93], [0.08, 0.36, 2.92], [-2.32, 4.46, 2.92], [1.25, 2.42, 5.03], [-1.14, 6.54, 5.04], [-3.5, 2.44, 5.05], [3.64, 2.43, 7.2], [1.22, 6.56, 7.26], [-1.13, 2.42, 7.13], [-4.72, 4.47, 9.41], [0.06, 4.45, 9.3], [4.81, 4.49, 9.25], [2.37, 4.42, 11.62], [5.39, 3.26, 11.76], [-2.26, 4.33, 11.39]], "top_of_the_easiest_route_A": [[-13.3, -6.24, 23.76], [-11.46, -4.65, 23.83], [-8.52, -5.58, 23.83], [-13.18, -8.67, 23.82], [-17.4, -5.46, 23.84], [-15.61, -3.85, 23.72], [-14.26, -8.3, 21.26], [-18.36, -4.75, 21.3], [-12.22, -5.95, 21.26], [-15.29, -5.35, 21.24], [-16.35, -2.41, 21.26], [-10.21, -3.6, 21.3], [-13.28, -2.98, 21.22], [-13.95, -6.49, 21.86], [-10.88, -7.12, 21.79], [-11.9, -4.14, 21.94], [-14.96, -3.62, 21.86], [-8.8, -4.77, 21.93], [-16.99, -5.98, 21.94], [-20.08, -5.34, 21.94], [-6.18, -2.11, 23.76], [-4.34, -0.52, 23.83], [-1.41, -1.44, 23.83], [-6.07, -4.54, 23.82], [-10.29, -1.33, 23.84], [-8.49, 0.29, 23.72], [-7.14, -4.17, 21.26], [-11.25, -0.62, 21.3], [-5.1, -1.82, 21.26], [-8.18, -1.22, 21.24], [-9.24, 1.72, 21.26], [-3.09, 0.54, 21.3], [-6.16, 1.15, 21.22], [-6.84, -2.36, 21.86], [-3.76, -2.99, 21.79], [-4.78, -0.01, 21.94], [-7.85, 0.52, 21.86], [-1.69, -0.64, 21.93], [-9.88, -1.85, 21.94], [-12.97, -1.21, 21.94], [0.93, 2.02, 23.76], [2.78, 3.62, 23.83], [5.71, 2.69, 23.83], [1.05, -0.41, 23.82], [-3.17, 2.8, 23.84], [-1.38, 4.42, 23.72], [-0.02, -0.04, 21.26], [-4.13, 3.52, 21.3], [2.01, 2.32, 21.26], [-1.06, 2.91, 21.24], [-2.12, 5.86, 21.26], [4.02, 4.67, 21.3], [0.96, 5.28, 21.22], [0.28, 1.77, 21.86], [3.36, 1.15, 21.79], [2.33, 4.12, 21.94], [-0.73, 4.65, 21.86], [5.43, 3.49, 21.93], [-2.76, 2.28, 21.94], [-5.85, 2.92, 21.94], [-13.32, -2.92, 23.76], [-15.58, -7.21, 23.67], [-10.88, -7.13, 23.97], [-6.21, 1.21, 23.76], [-8.46, -3.07, 23.67], [-3.76, -2.99, 23.97], [0.91, 5.34, 23.76], [-1.34, 1.06, 23.67], [3.35, 1.14, 23.97], [-11.84, -5.2, 0.89], [-11.75, -2.31, 0.76], [-14.22, -1.04, 0.8], [-14.11, -6.52, 0.78], [-16.55, -5.27, 0.74], [-16.5, -2.35, 0.89], [-11.75, -6.55, 2.92], [-9.42, -5.14, 2.92], [-14.12, -2.4, 2.87], [-18.96, -5.17, 2.92], [-16.47, -6.53, 2.92], [-14.2, -5.17, 2.86], [-17.75, -3.11, 5.06], [-10.56, -4.46, 5.05], [-13.02, -3.12, 5.06], [-20.06, -4.46, 5.05], [-15.36, -7.27, 5.02], [-15.3, -4.43, 5.02], [-17.71, -4.45, 7.19], [-15.41, -3.12, 7.18], [-12.92, -4.48, 7.15], [-10.62, -3.13, 7.19], [-8.15, -4.43, 7.15], [-12.98, -7.29, 7.13], [-16.55, -5.26, 9.25], [-16.51, -2.35, 9.4], [-11.82, -5.23, 9.36], [-11.8, -2.47, 9.42], [-14.29, -1.12, 9.45], [-14.08, -6.43, 9.12], [-18.7, -5.34, 11.5], [-16.71, -6.67, 11.38], [-11.72, -6.56, 11.5], [-14.18, -2.64, 11.51], [-18.37, -4.77, 13.77], [-15.28, -5.3, 13.7], [-16.35, -2.52, 13.73], [-12.21, -6.0, 13.74], [-13.31, -2.95, 13.77], [-14.22, -8.3, 13.71], [-10.15, -3.53, 13.82], [-18.06, -3.0, 14.4], [-14.95, -3.58, 14.44], [-8.81, -4.76, 14.33], [-11.9, -4.17, 14.28], [-20.07, -5.33, 14.39], [-13.94, -6.53, 14.32], [-16.97, -5.92, 14.38], [-16.98, -5.94, 16.26], [-13.93, -6.53, 16.24], [-14.97, -3.58, 16.29], [-18.04, -2.99, 16.27], [-11.9, -4.17, 16.23], [-20.06, -5.34, 16.27], [-8.82, -4.76, 16.25], [-16.67, -4.17, 16.89], [-13.6, -4.76, 16.86], [-14.65, -1.8, 16.86], [-10.53, -5.33, 16.86], [-18.69, -6.54, 16.85], [-12.57, -7.7, 16.89], [-15.63, -7.13, 16.84], [-15.63, -7.13, 18.74], [-12.56, -7.71, 18.77], [-13.6, -4.77, 18.75], [-16.68, -4.17, 18.77], [-10.54, -5.34, 18.76], [-18.68, -6.54, 18.75], [-14.65, -1.8, 18.75], [-15.31, -5.36, 19.35], [-12.24, -5.92, 19.37], [-13.28, -2.99, 19.36], [-16.33, -2.39, 19.36], [-10.2, -3.58, 19.4], [-18.37, -4.78, 19.39], [-14.26, -8.3, 19.38], [-14.2, -5.17, 11.4], [-13.89, -7.71, 11.13], [-4.72, -1.07, 0.9], [-4.64, 1.82, 0.76], [-7.11, 3.09, 0.8], [-7.0, -2.38, 0.78], [-9.44, -1.14, 0.74], [-9.39, 1.78, 0.89], [-4.63, -2.42, 2.93], [-2.29, -1.01, 2.93], [-7.01, 1.73, 2.88], [-11.84, -1.04, 2.92], [-9.35, -2.4, 2.92], [-7.08, -1.04, 2.87], [-10.64, 1.05, 5.02], [-3.46, -0.35, 5.05], [-5.9, 1.01, 5.06], [-12.95, -0.35, 5.04], [-8.26, -3.12, 5.03], [-8.19, -0.32, 5.04], [-10.62, -0.26, 7.12], [-8.29, 0.99, 7.19], [-5.8, -0.36, 7.14], [-3.48, 1.01, 7.15], [-1.03, -0.33, 7.15], [-5.87, -3.15, 7.22], [-9.73, -1.17, 9.1], [-9.37, 1.62, 9.45], [-4.69, -1.05, 9.36], [-4.55, 1.7, 9.31], [-7.24, 3.02, 9.42], [-6.87, -2.28, 9.37], [-11.18, -1.03, 11.47], [-9.63, -5.42, 11.36], [-4.08, -2.14, 11.41], [-7.01, 1.48, 11.54], [-11.25, -0.66, 13.78], [-8.19, -1.2, 13.67], [-9.22, 1.65, 13.7], [-5.1, -1.82, 13.67], [-6.22, 1.19, 13.78], [-7.11, -4.14, 13.7], [-3.06, 0.61, 13.69], [-10.92, 1.13, 14.35], [-7.86, 0.55, 14.42], [-1.73, -0.66, 14.24], [-4.79, -0.01, 14.26], [-12.95, -1.21, 14.39], [-6.8, -2.38, 14.32], [-9.88, -1.78, 14.46], [-9.87, -1.79, 16.29], [-6.81, -2.39, 16.23], [-7.86, 0.55, 16.27], [-10.92, 1.14, 16.24], [-4.79, -0.02, 16.2], [-12.95, -1.21, 16.26], [-1.73, -0.64, 16.19], [-9.56, -0.02, 16.9], [-6.48, -0.62, 16.85], [-7.53, 2.33, 16.87], [-3.42, -1.2, 16.83], [-11.58, -2.41, 16.87], [-5.46, -3.58, 16.89], [-8.5, -2.99, 16.87], [-8.51, -2.99, 18.76], [-5.45, -3.58, 18.77], [-6.49, -0.63, 18.74], [-9.56, -0.03, 18.77], [-3.42, -1.21, 18.74], [-11.57, -2.41, 18.76], [-7.53, 2.34, 18.75], [-8.2, -1.22, 19.36], [-5.13, -1.79, 19.36], [-6.16, 1.14, 19.36], [-9.21, 1.75, 19.37], [-3.08, 0.55, 19.39], [-11.25, -0.65, 19.39], [-7.14, -4.16, 19.38], [-9.63, -2.85, 11.65], [-6.79, -4.03, 11.21], [2.39, 3.06, 0.89], [2.48, 5.96, 0.76], [0.01, 7.23, 0.8], [0.12, 1.75, 0.77], [-2.32, 2.99, 0.74], [-2.27, 5.92, 0.89], [2.48, 1.71, 2.91], [4.82, 3.12, 2.93], [0.11, 5.86, 2.86], [-4.72, 3.09, 2.91], [-2.23, 1.73, 2.91], [0.04, 3.1, 2.85], [-3.52, 5.15, 5.03], [3.66, 3.79, 5.04], [1.22, 5.15, 5.03], [-5.83, 3.77, 5.04], [-1.13, 1.0, 5.02], [-1.07, 3.82, 4.99], [-3.48, 3.81, 7.17], [-1.16, 5.13, 7.11], [1.3, 3.8, 7.13], [3.62, 5.14, 7.14], [6.06, 3.8, 7.16], [1.26, 0.98, 7.15], [-2.31, 3.03, 9.24], [-2.25, 5.82, 9.27], [2.38, 3.07, 9.34], [2.48, 5.78, 9.32], [-0.05, 7.07, 9.22], [0.16, 1.86, 9.13], [-4.47, 2.94, 11.48], [-2.47, 1.64, 11.36], [3.25, 1.92, 11.33], [0.14, 5.71, 11.45], [-4.13, 3.51, 13.77], [-1.05, 2.98, 13.69], [-2.11, 5.84, 13.73], [2.03, 2.32, 13.62], [0.9, 5.34, 13.74], [0.0, -0.04, 13.68], [4.08, 4.75, 13.71], [-3.79, 5.27, 14.44], [-0.73, 4.7, 14.42], [5.4, 3.49, 14.27], [2.34, 4.13, 14.23], [-5.83, 2.93, 14.41], [0.31, 1.74, 14.28], [-2.74, 2.35, 14.37], [-2.75, 2.33, 16.25], [0.31, 1.73, 16.2], [-0.74, 4.7, 16.28], [-3.79, 5.28, 16.29], [2.33, 4.1, 16.19], [-5.83, 2.93, 16.28], [5.39, 3.5, 16.2], [-2.43, 4.09, 16.9], [0.64, 3.5, 16.83], [-0.4, 6.46, 16.89], [3.69, 2.93, 16.82], [-4.45, 1.73, 16.86], [1.66, 0.56, 16.86], [-1.39, 1.13, 16.83], [-1.4, 1.13, 18.74], [1.67, 0.56, 18.76], [0.63, 3.49, 18.73], [-2.44, 4.09, 18.77], [3.69, 2.92, 18.74], [-4.45, 1.73, 18.75], [-0.41, 6.47, 18.76], [-1.08, 2.9, 19.35], [1.99, 2.34, 19.36], [0.96, 5.27, 19.36], [-2.09, 5.87, 19.37], [4.03, 4.68, 19.39], [-4.13, 3.48, 19.39], [-0.03, -0.03, 19.37], [0.04, 3.09, 11.41], [0.32, 0.6, 11.12], [-14.17, -3.78, 0.62], [-9.49, -3.76, 0.74], [-18.84, -3.8, 0.75], [-11.79, -3.75, 2.93], [-14.13, -7.92, 2.92], [-16.54, -3.81, 2.91], [-12.97, -5.86, 5.02], [-15.35, -1.73, 5.04], [-17.71, -5.85, 5.04], [-10.58, -5.85, 7.18], [-12.99, -1.73, 7.24], [-15.35, -5.86, 7.1], [-18.91, -3.81, 9.42], [-14.13, -3.82, 9.28], [-9.34, -3.8, 9.36], [-11.88, -3.93, 11.62], [-16.51, -3.94, 11.4], [-7.06, 0.35, 0.63], [-2.37, 0.37, 0.74], [-11.72, 0.32, 0.74], [-4.67, 0.38, 2.92], [-7.02, -3.78, 2.92], [-9.41, 0.32, 2.91], [-5.85, -1.73, 5.04], [-8.24, 2.39, 5.03], [-10.6, -1.72, 5.05], [-3.44, -1.72, 7.2], [-5.88, 2.39, 7.24], [-8.21, -1.73, 7.16], [-11.86, 0.34, 9.4], [-6.91, 0.42, 9.26], [-2.24, 0.34, 9.25], [-4.75, 0.31, 11.59], [-1.77, -0.86, 11.78], [-8.36, -0.91, 11.06], [0.06, 4.49, 0.62], [4.74, 4.5, 0.74], [-4.61, 4.46, 0.74], [2.45, 4.51, 2.91], [0.1, 0.35, 2.91], [-2.3, 4.45, 2.9], [1.26, 2.4, 5.02], [-1.12, 6.55, 5.02], [-3.48, 2.41, 5.03], [3.68, 2.41, 7.21], [1.26, 6.53, 7.17], [-1.11, 2.42, 7.09], [-4.71, 4.43, 9.35], [0.07, 4.46, 9.27], [4.8, 4.42, 9.24], [2.39, 4.34, 11.63], [5.43, 3.25, 11.78], [-2.3, 4.41, 11.38]]}, "run_times": ["search for forms and paths on the learned potential PET-MAD (356 atoms): 12,464 s on 60 vCPUs (Intel Xeon).", "r²SCAN relaxations of forms, paths and saddles in the DFT code, 57 runs (356 atoms): 235 to 3,245 s each on 16 vCPUs (AMD EPYC, AMD EPYC 9755, Intel Xeon, Intel Xeon 6975P-C, Intel Xeon Platinum 8124M, Intel Xeon Platinum 8488C).", "search for forms and paths on the learned potential PET-MAD, 8 runs (356 atoms): 25 to 1,482 s each on 32 vCPUs (AMD EPYC, Intel Xeon).", "r²SCAN single point, with a search for lower electronic states, in the DFT code, 26 runs (356 to 357 atoms): 69 to 116 s each on one H100.", "PBEsol stresses of the perfect crystal, for its lattice, in the DFT code (6 atoms): 76 s on 16 vCPUs (AMD EPYC).", "PBEsol single point, with a search for lower electronic states, in the DFT code, 6 runs (356 to 357 atoms): 43 to 54 s each on one H100.", "RPBE stresses of the perfect crystal, for its lattice, in the DFT code (6 atoms): 59 s on 16 vCPUs (AMD EPYC).", "RPBE single point, with a search for lower electronic states, in the DFT code, 6 runs (356 to 357 atoms): 44 to 54 s each on one H100.", "search for forms and paths on the learned potential PET-MAD, 3 runs (95 atoms): 3 to 1,506 s each on 8 vCPUs (AMD EPYC, Intel Xeon).", "r²SCAN relaxations of forms, paths and saddles in the DFT code, 6 runs (95 atoms): 219 to 1,137 s each on 8 vCPUs (AMD EPYC, Intel Xeon).", "r²SCAN single point, with a search for lower electronic states, in the DFT code, 8 runs (95 to 96 atoms): 285 to 446 s each on 8 vCPUs (AMD EPYC, Intel Xeon).", "PBEsol single point, with a search for lower electronic states, in the DFT code, 3 runs (95 to 96 atoms): 202 to 228 s each on 8 vCPUs (AMD EPYC).", "RPBE single point, with a search for lower electronic states, in the DFT code, 3 runs (95 to 96 atoms): 174 to 231 s each on 8 vCPUs (AMD EPYC)."]}